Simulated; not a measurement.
{"formula": "Hf2Rh5Al", "space_group": "Pbam", "property": "Bader charges", "method": {"name": "r²SCAN, with Bader's analysis of the density", "program": "our DFT code", "known_error": "In our tests on over 100 crystals, our DFT code's and VASP's mean charges of an element differed by 0.01 e in the median, and by about 0.3 e at most, in perchlorates, where our DFT code's match a calculation with all the electrons."}, "notes": ["Sites are numbered by element in the order of the structure's list, and are given only where an element's atoms differ by 0.05 e or more.", "A Bader charge is not an oxidation state: in a salt it's usually smaller, and in an alloy it also counts how the atoms share the space.", "Our own script averages the atoms' charges, and gives any maximum of the density on a bond between two like atoms of a non-metal or metalloid to those atoms.", "Electrons between the atoms, as in an electride, count as an atom's unless the density has a maximum there.", "The values leave out spin–orbit coupling."], "values": {"mean_charges_e": {"Hf": 1.76, "Rh": -1.08, "Al": 1.86}, "charges_of_unlike_sites_e": {"Rh1": -1.01, "Rh2": -1.3, "Rh3": -0.88}, "mean_basin_volumes_Å3": {"Hf": 11.8, "Rh": 18.2, "Al": 6.1}}, "structure": {"cell": {"a": 5.481, "b": 10.814, "c": 4.069}, "sites": [["Hf", "4g", 0.1802, 0.1394, 0], ["Rh", "2b", 0, 0, 0.5], ["Rh", "4g", 0.1864, 0.3923, 0], ["Rh", "4h", 0.0704, 0.7449, 0.5], ["Al", "2d", 0, 0.5, 0.5]], "relaxed_in": "r²SCAN", "starting_structure": "a guess, made by putting other elements into another crystal's structure, and relaxing or resizing it with learned potentials"}, "ground_state": {"method": "r²SCAN", "program": "our DFT code", "energy_above_hull_meV_per_atom": 0, "magnetic_order": "none"}, "run_times": {"this_property": ["Our DFT code, r²SCAN single point with Bader charges (16 atoms, 378 k-points): 44 s on 16 vCPUs (Intel Xeon)."]}}